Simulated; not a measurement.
{"formula": "SrNb4O11", "space_group": "P6_322", "property": "pair of antisites", "of": {"defect": "Nb and Sr on each other's sites", "charge": 0}, "method": {"name": "r²SCAN supercell, relaxed in a fixed cell", "program": "dft", "known_error": "It wasn't checked against measurement; in our tests larger cells changed it by up to 0.52 eV, and may change it by more where the two atoms aren't neighbours or leave their sites."}, "notes": ["Two nearby atoms of unlike elements, from among Nb and Sr, were exchanged in a supercell of 96 atoms that repeats every 10.9 Å, and all atoms were relaxed in the fixed cell.", "Only the neutral defect was calculated, though in a crystal with a gap a charged one may cost less.", "An element's sites are numbered in the order in which the structure lists them.", "The remaining notes are on the crystal's structure and ground state.", "In a wide-gap oxide of Ti, V, Nb, Ta, Mo or W, the gap in r²SCAN is typically 0 to 15% below the measured edge of absorption, by our tests."], "values": {"energy_to_exchange_two_nearby_atoms_eV": 3.51}, "structure": {"cell": {"a": 6.28, "c": 12.35}, "sites": [["Sr", "2c", "1/3", "2/3", 0.25], ["Nb", "2d", "1/3", "2/3", 0.75], ["Nb", "6g", 0.6446, 0, 0], ["O", "4f", "1/3", "2/3", 0.0346], ["O", "6g", 0.2425, 0, 0], ["O", "12i", 0.0626, 0.4367, 0.6538]], "relaxed_in": "r²SCAN", "starting_structure": "a guess, made by putting other elements into another crystal's structure, and relaxing or resizing it with learned potentials"}, "ground_state": {"method": "r²SCAN", "program": "dft", "energy_above_hull_meV_per_atom": 0, "magnetic_order": "none"}, "notes_on_the_results": {"notes": ["The cheapest pair is Nb1–Sr (3.63 Å), whose exchange takes 3.51 eV.", "The mean distance to the atoms that were nearest to each site goes from 1.98 to 2.42 Å with Sr on Nb1's site (6 O) and from 2.56 to 2.29 Å with Nb on Sr's site (8 O, which end at 1.90 to 3.04 Å). Those atoms are each site's nearest before the swap, and needn't be so afterwards. The distances that shorten by 0.4 Å or more, to under 3.6 Å, are 2 Nb–O from 2.53 to 1.90 Å, 2 Nb–O from 2.53 to 2.06 Å, 2 O–Sr from 3.51 to 3.11 Å, 4 O–O from 3.87 to 2.87 Å, 4 O–O from 3.90 to 3.06 Å and 1 O–O from 3.93 to 3.33 Å. In all, 2 O move by 0.8 Å.", "The crystal's gap in r²SCAN is 3.22 eV, and the swap leaves no level deep in it, and no free electrons or holes.", "One Nb lies 7.2 Å away, about as far as the supercell reaches, yet its bond to one O, which is 7.0 Å from the defect, goes from 1.98 to 2.12 Å. So the distortion may be that of the defect and its copies together, and a lone one's may differ. A learned potential (PET-OMat) gave DFT its first guesses, and found no other low minimum by pushing the atoms around this pair, leaving aside any in which it goes back. Also relaxed: Nb2–Sr (3.69 Å) from its first guess, 0.61 eV higher; Nb2–Sr (3.69 Å) from a pushed guess, 1.35 eV higher."]}, "run_times": {"this_property": ["The learned potential PET-OMat, relaxations of a supercell with an antisite pair (96 atoms, 2 defect positions): 98 s on 16 vCPUs (Intel Xeon).", "r²SCAN relaxation in a fixed cell, 4 runs (96 atoms, 2×2×2 k-mesh): from 29 s to 80 s (both of those: 8 steps) on 16 vCPUs, summing to 4.1 min.", "r²SCAN single point, 7 runs (96 atoms): from 25 s to 60 s (both of those: 2×2×2 k-mesh, spin-polarised) on 16 vCPUs, summing to 5.4 min.", "r²SCAN single point, 2 runs (32 atoms): 8 s (24 k-points) and 18 s (81 k-points) on 4 vCPUs (AMD EPYC).", "Together these used 3.0 vCPU-hours.", "Its runs, timed or not, include those on the perfect crystal."]}}